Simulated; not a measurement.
{"material": "Pbcm CaNb₂O₄(010) on Pbcn MgNb₂O₆(100)", "family": "junctions of semiconductors and insulators", "design": {"substrate": "MgNb2O6", "film": "CaNb2O4", "fit": 1}, "method": "One abrupt interface between two stoichiometric slabs in vacuum, at 0 K, with the film strained to the substrate. Indices are on the axes of each space group's standard setting. Each crystal was relaxed beforehand in r²SCAN+rVV10 in VASP. The learned potential PET-MAD ranked its faces and endings, and with D3 chose the arrangement, and but for magnetic metals and some other magnets set the film's thinning and inner displacements and each slab's far face, which DFT holds as they are. r²SCAN+rVV10 in our DFT code (PAW, 480 eV, dipole correction) relaxed up to 6 Å on each side of the interface, and the same atoms of each slab alone, for up to three pairs of endings. The values are those of the pair with the highest work of separation less the cost of its two cuts, which is the potential's less what the bare slabs gain in DFT. Band edges are those of the unstrained bulk crystals in HSE06, plus any spin–orbit shift from r²SCAN in VASP, lined up by the atoms' potentials in each slab's middle, and followed to the interface along any field there.", "check_against_measurements": {"summary": "The valence offsets were compared with published measurements on 103 pairs, whatever face was measured, and the conduction offsets on 40, many of them derived from measured gaps. They were 0.91 and 0.93 eV off (root mean square). Half of the valence offsets were within 0.38 eV, but 19 missed by over 1 eV, and the worst by 3.9 eV. Sorted afterwards, those with a face that is said to be made neutral by a partly filled plane, or with a warning of a field, did no better than predicting no change, and those with a gap of over 6 eV were about 1.2 eV off. The work and the dipole are unchecked. About a fifth of the library was added after this comparison: most of its magnets, ordered alloys and semimetals, every crystal of over 24 atoms, and those with Pr, Nd or a noble gas.", "properties": {"valence offset": {"bar": "missed, with a mean error in a change of 0.92 eV, against a bar of 0.35 and 1.76 for predicting no change", "least_change_taken_as_resolved": "0.95 eV"}, "conduction offset": {"bar": "missed, with a mean error in a change of 0.70 eV, against a bar of 0.35 and 1.42 for predicting no change", "least_change_taken_as_resolved": "0.95 eV"}}}, "warnings": ["Only those faces of MgNb₂O₆ that have small cells were tried, so it may have one of lower energy.", "Only those faces of CaNb₂O₄ that have small cells were tried, so it may have one of lower energy.", "Nothing tests how far the two crystals would react in time, or whether this interface could be grown. Other faces, endings or oxygen contents can give very different values."], "caution": "Some of these results are doubtful; see the notes after them.", "substrate": {"formula": "MgNb2O6", "space_group": "Pbcn", "lattice_lengths_A": [14.157, 5.684, 5.014], "face": "(100)", "cells_in_the_ending": 1, "outer_planes_before_relaxing": "Mg, O₄ at 1.2 Å, Nb₂ at 2.3 Å (the cut goes through a plane of Mg₂, and leaves it partly filled, with Mg)", "on_the_relaxed_bare_face": "each element's outermost atom lies at a depth of 0.0 Å for Mg, 0.4 Å for O and 1.5 Å for Nb", "hse06_gap_eV": 5.18, "r2scan_rvv10_gap_without_spin_orbit_coupling_eV": 4.09, "spin_orbit_coupling_included": true, "bare_ionisation_energy_eV": 6.73, "bare_electron_affinity_eV": 1.55}, "film": {"formula": "CaNb2O4", "space_group": "Pbcm", "lattice_lengths_A": [5.048, 11.88, 5.831], "face": "(010)", "cells_in_the_ending": 1, "outer_planes_before_relaxing": "Ca, O₄ at 1.6 Å, Nb₄ at 2.9 Å (the cut goes through a plane of Ca₂, and leaves it partly filled, with Ca)", "on_the_relaxed_bare_face": "each element's outermost atom lies at a depth of 0.0 Å for Ca, 1.4 Å for O and 2.7 Å for Nb", "note": "The lattice lengths are the unstrained crystal's, and the bare levels the strained film's.", "hse06_gap_eV": 2.09, "r2scan_rvv10_gap_without_spin_orbit_coupling_eV": 1.5, "spin_orbit_coupling_included": true, "bare_ionisation_energy_eV": 2.22, "bare_electron_affinity_eV": 0.12}, "fit": "1 cell of CaNb₂O₄(010) on 1 of MgNb₂O₆(100), with [100] along [001], in 28.5 Å² and 110 atoms; the film is strained by −0.7% and −2.5% in the plane and +0.6% along its normal", "values": {"valence_offset_eV": 4.78, "conduction_offset_eV": 1.69, "work_of_separation_J_per_m2": 3.01, "shortest_distance_across_A": 2.01, "interface_dipole_eV": 0.27, "alignment": "staggered (type II), with the lower conduction edge in MgNb₂O₆ and the higher valence edge in CaNb₂O₄"}, "standard_errors": {"valence_offset_eV": 0.2, "conduction_offset_eV": 0.2, "interface_dipole_eV": 0.2}, "definitions": {"valence_offset_eV": "The film's valence edge less the substrate's.", "conduction_offset_eV": "The film's conduction edge less the substrate's.", "work_of_separation_J_per_m2": "The energy to part the interface into two relaxed slabs, with the film still strained.", "shortest_distance_across_A": "The shortest distance between an atom of the substrate and one of the film.", "interface_dipole_eV": "How far joining raises the film's levels against the substrate's, from where a common vacuum level puts them.", "standard_errors": "Rough allowances for tied endings, a field in a slab, charge in r²SCAN's bands or a semimetal's gap on the k-mesh. They aren't statistical, and leave out the method's own error."}, "search": ["the learned potential PET-MAD, with D3's dispersion, relaxed 32 placings of 2 pairs of endings, and has a work of separation of 3.36 J/m² for this one", "MgNb₂O₆ ends, before relaxing and in one cell of its face, in Mg, O₄ at 1.2 Å, Nb₂ at 2.3 Å (the cut goes through a plane of Mg₂, and leaves it partly filled, with Mg)", "CaNb₂O₄ ends, before relaxing and in one cell of its face, in Ca, O₄ at 1.6 Å, Nb₄ at 2.9 Å (the cut goes through a plane of Ca₂, and leaves it partly filled, with Ca)"], "other_endings": ["in the same DFT with CaNb₂O₄ ending in Ca, O₄ at 1.7 Å, Nb₄ at 3.0 Å (the cut goes through a plane of Ca₂, and leaves it partly filled, with Ca), which ranks 0.13 J/m² behind: valence offset +4.79 eV, conduction offset +1.70 eV, dipole +0.26 eV and work of separation 3.01 J/m², with a bare ionisation energy of 2.20 eV for CaNb₂O₄ and O–Mg nearest across (its joined cell's furthest atom, of Ca, moved 1.34 Å; less sure, for charge in r²SCAN's own bands, states deep in a bare slab's gap, a rearranged joined cell and a rearranged bare slab)"], "bonding": "shortest distance across 2.01 Å (O–Mg, the film's atom first); contacts within 1.17 times their covalent radii and 0.7 Å of both atoms' shortest: O–Mg 7.0 per nm² at 2.01–2.16 Å, Ca–O 10.5 per nm² at 2.23–2.37 Å", "structure": {"cell_A": [[5.014, 0.0, 0.0], [0.0, 5.684, 0.0], [0.0, 0.0, 57.6]], "symbols": "Mg O O O O Nb Nb O O O O Nb Nb O O O O Mg Mg O O O O Nb Nb O O O O Nb Nb O O O O Mg Mg O O O O Nb Nb O O O O Nb Nb O O O O Mg Ca O O O O Nb Nb Nb Nb O O O O Ca Ca O O O O Nb Nb Nb Nb O O O O Ca Ca O O O O Nb Nb Nb Nb O O O O Ca Ca O O O O Nb Nb Nb Nb O O O O Ca", "substrate_atoms": 54, "positions_from_the_learned_potential_A": [[4.0, 4.14, 6.7], [3.19, 2.43, 7.04], [0.67, 3.43, 7.22], [0.05, 0.31, 7.26], [2.66, 5.32, 7.32], [3.71, 1.19, 8.21], [1.22, 4.66, 8.39], [2.06, 0.81, 9.45], [4.57, 4.96, 9.53], [4.62, 2.15, 9.66], [2.13, 3.56, 9.7], [1.23, 1.8, 10.89], [3.75, 3.89, 10.9], [2.87, 2.24, 11.81], [0.36, 3.44, 11.81], [0.44, 0.64, 12.03], [2.95, 5.04, 12.03], [3.76, 0.94, 13.15], [1.25, 4.75, 13.15], [4.57, 5.04, 14.27], [2.07, 0.64, 14.27], [2.15, 3.44, 14.5], [4.65, 2.24, 14.5], [3.77, 3.89, 15.41], [1.26, 1.79, 15.41], [0.4, 3.54, 16.61], [2.91, 2.14, 16.61], [2.91, 4.98, 16.78], [0.4, 0.7, 16.78], [1.26, 4.64, 17.98], [3.77, 1.05, 17.98], [4.65, 5.08, 18.89], [2.15, 0.6, 18.89], [2.07, 3.49, 19.11], [4.57, 2.2, 19.11], [1.25, 1.9, 20.23], [3.76, 3.78, 20.23], [2.95, 2.2, 21.35], [0.44, 3.49, 21.35], [0.36, 0.6, 21.58], [2.87, 5.08, 21.58], [3.74, 1.04, 22.46], [1.24, 4.64, 22.47], [2.12, 0.69, 23.7], [4.62, 4.99, 23.72], [4.57, 2.14, 23.89], [2.07, 3.57, 23.87], [1.2, 1.74, 25.01], [3.72, 3.92, 25.06], [2.71, 2.37, 25.95], [0.22, 3.28, 26.1], [0.65, 0.48, 26.2], [3.01, 5.0, 26.32], [1.28, 4.55, 27.31], [0.68, 3.82, 50.9], [4.84, 5.25, 49.51], [4.84, 2.39, 49.51], [2.35, 3.82, 49.53], [2.32, 0.98, 49.45], [3.99, 3.82, 48.22], [1.51, 2.39, 48.19], [1.5, 5.25, 48.18], [3.98, 0.98, 48.21], [2.33, 3.82, 46.9], [2.36, 0.98, 46.89], [4.82, 5.24, 46.86], [4.82, 2.41, 46.86], [0.76, 0.98, 45.26], [3.83, 3.82, 45.19], [4.77, 5.27, 43.58], [4.77, 2.38, 43.58], [2.26, 3.82, 43.55], [2.24, 0.98, 43.52], [0.59, 3.82, 42.28], [3.08, 2.4, 42.24], [3.08, 5.24, 42.24], [0.59, 0.98, 42.2], [2.24, 3.82, 40.96], [2.26, 0.98, 40.92], [4.77, 5.22, 40.89], [4.77, 2.43, 40.89], [3.83, 0.98, 39.29], [0.76, 3.82, 39.21], [4.84, 5.27, 37.6], [4.84, 2.38, 37.6], [2.34, 3.82, 37.58], [2.36, 0.98, 37.54], [4.0, 3.82, 36.3], [1.51, 2.4, 36.26], [1.51, 5.24, 36.26], [4.0, 0.98, 36.22], [2.36, 3.82, 34.98], [2.34, 0.98, 34.94], [4.84, 5.22, 34.92], [4.84, 2.42, 34.92], [0.76, 0.98, 33.31], [3.83, 3.82, 33.23], [4.78, 5.26, 31.64], [4.77, 2.38, 31.65], [2.26, 3.82, 31.61], [2.27, 0.96, 31.59], [0.6, 3.81, 30.33], [3.09, 2.39, 30.3], [3.11, 5.23, 30.29], [0.61, 0.97, 30.28], [2.23, 3.82, 29.0], [2.26, 0.95, 29.0], [4.82, 5.22, 28.96], [4.77, 2.42, 29.06], [3.89, 1.19, 27.38]], "relaxed_positions_A": [[4.0, 4.14, 6.7], [3.19, 2.43, 7.04], [0.67, 3.43, 7.22], [0.05, 0.31, 7.26], [2.66, 5.32, 7.32], [3.71, 1.19, 8.21], [1.22, 4.66, 8.39], [2.06, 0.81, 9.45], [4.57, 4.96, 9.53], [4.62, 2.15, 9.66], [2.13, 3.56, 9.7], [1.23, 1.8, 10.89], [3.75, 3.89, 10.9], [2.87, 2.24, 11.81], [0.36, 3.44, 11.81], [0.44, 0.64, 12.03], [2.95, 5.04, 12.03], [3.76, 0.94, 13.15], [1.25, 4.75, 13.15], [4.57, 5.04, 14.27], [2.07, 0.64, 14.27], [2.15, 3.44, 14.5], [4.65, 2.24, 14.5], [3.77, 3.89, 15.41], [1.26, 1.79, 15.41], [0.4, 3.54, 16.61], [2.91, 2.14, 16.61], [2.91, 4.98, 16.78], [0.4, 0.7, 16.78], [1.26, 4.64, 17.98], [3.77, 1.05, 17.98], [4.65, 5.08, 18.89], [2.15, 0.6, 18.89], [2.07, 3.49, 19.11], [4.57, 2.2, 19.11], [1.25, 1.9, 20.23], [3.76, 3.78, 20.23], [2.95, 2.2, 21.35], [0.44, 3.49, 21.35], [0.36, 0.6, 21.58], [2.87, 5.08, 21.58], [3.75, 1.04, 22.48], [1.24, 4.63, 22.49], [2.12, 0.69, 23.68], [4.62, 4.99, 23.71], [4.6, 2.13, 23.87], [2.09, 3.58, 23.86], [1.21, 1.74, 25.04], [3.73, 3.92, 25.09], [2.78, 2.31, 25.91], [0.28, 3.32, 26.07], [0.64, 0.49, 26.2], [2.99, 4.98, 26.32], [1.25, 4.6, 27.43], [0.69, 3.8, 50.92], [4.86, 5.24, 49.54], [4.86, 2.37, 49.54], [2.36, 3.8, 49.55], [2.33, 0.96, 49.48], [4.0, 3.8, 48.25], [1.52, 2.37, 48.21], [1.52, 5.23, 48.21], [3.99, 0.96, 48.24], [2.35, 3.8, 46.93], [2.37, 0.96, 46.91], [4.83, 5.22, 46.89], [4.84, 2.39, 46.89], [0.78, 0.96, 45.29], [3.84, 3.8, 45.21], [4.78, 5.25, 43.61], [4.78, 2.36, 43.61], [2.27, 3.8, 43.58], [2.25, 0.96, 43.54], [0.6, 3.8, 42.3], [3.1, 2.38, 42.26], [3.1, 5.22, 42.26], [0.6, 0.96, 42.22], [2.25, 3.8, 40.99], [2.27, 0.96, 40.95], [4.78, 5.2, 40.92], [4.78, 2.41, 40.92], [3.84, 0.96, 39.31], [0.78, 3.8, 39.24], [4.85, 5.25, 37.63], [4.85, 2.36, 37.63], [2.35, 3.8, 37.6], [2.37, 0.96, 37.57], [4.01, 3.8, 36.33], [1.52, 2.38, 36.29], [1.52, 5.22, 36.29], [4.01, 0.96, 36.25], [2.37, 3.8, 35.01], [2.35, 0.96, 34.97], [4.85, 5.2, 34.94], [4.85, 2.41, 34.94], [0.78, 0.96, 33.34], [3.84, 3.8, 33.26], [4.79, 5.24, 31.67], [4.78, 2.36, 31.67], [2.27, 3.8, 31.63], [2.26, 0.95, 31.61], [0.61, 3.8, 30.35], [3.09, 2.38, 30.32], [3.11, 5.22, 30.31], [0.61, 0.96, 30.3], [2.23, 3.8, 29.0], [2.26, 0.93, 28.99], [4.83, 5.21, 28.93], [4.78, 2.41, 29.05], [3.89, 1.16, 27.47]], "largest_force_eV_per_A": 0.062}, "notes_on_the_results": {"warnings": ["MgNb₂O₆'s bare levels, and so the dipole, are those of its partly filled plane, and may be far from a real surface's. So may the line-up, where the crystals hardly bond.", "Alone, the slab of CaNb₂O₄ has states deep in its gap, as a face that isn't fully reconstructed does. Its bare levels, the dipole and the work may therefore be far from a real surface's, and so may the line-up where the crystals hardly bond.", "In r²SCAN's narrower gaps the two crystals' bands overlap, so charge that passes between them may make the offsets too small."]}, "run_times": ["structure search with the learned potential PET-MAD and D3 (110 atoms): 235 s on 16 vCPUs (AMD EPYC).", "r²SCAN+rVV10 potentials and edges of a bulk crystal in our DFT code, 2 runs (28 to 36 atoms): 7 to 12 s each on 16 vCPUs (AMD EPYC, Intel Xeon).", "HSE06 band edges of a bulk crystal in our DFT code, 2 runs (28 to 36 atoms): 9 to 15 s each on 60 vCPUs (AMD EPYC).", "r²SCAN+rVV10 relaxation of a slab in our DFT code, 4 runs (56 to 110 atoms): 411 to 2,126 s each on 16 vCPUs (Intel Xeon).", "r²SCAN+rVV10 single point of a slab in our DFT code, 4 runs (56 to 110 atoms): 132 to 533 s each on 16 vCPUs (Intel Xeon).", "r²SCAN+rVV10 relaxation of a slab in our DFT code (54 atoms): 86 s on 16 vCPUs (Intel Xeon).", "r²SCAN+rVV10 single point of a slab in our DFT code (54 atoms): 23 s on 16 vCPUs (Intel Xeon)."]}